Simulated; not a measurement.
{"material": "amorphous Ge₂₉Ga₁₄Te₅₇", "family": "chalcogenide glasses", "design": {"Ge": 29, "As": 0, "Sb": 0, "Si": 0, "Ga": 14, "chalcogens": {"Te": 100}}, "nominal_atomic_percent": {"Ge": 29, "Ga": 14, "Te": 57.0}, "method": "One small cell of this glass, which a learned potential quenched from the melt. r²SCAN-D3 in the DFT code relaxed the atoms without spin, in a cell whose volume the potential had set, and HSE06 was run on the result. A gap lies between a cell's highest filled and lowest empty levels at Γ. The gap without tail states leaves about four orbitals per hundred atoms out of each band. The formation energy is from the elements' crystals, with no correction. The quench is many orders of magnitude faster than any real melt's, and the glass has no hydrogen or pores, so a deposited film may be denser or lighter. This composition may crystallise or unmix when it is really melted. In tests r²SCAN-D3 lowered the potential's resting cells by 20 to 75 meV/atom, so the potential's structures are approximate.", "check_against_measurements": "None of these values has been checked against measurements.", "atoms_in_the_cell": {"Ga": 12, "Ge": 23, "Te": 46}, "shows_crystalline_order": false, "formation_energy_ev_per_atom": -0.059, "r2scan_gap_ev": 0.36, "r2scan_gap_without_tail_states_ev": 0.961, "hse06_gap_ev": 0.542, "hse06_gap_without_tail_states_ev": 1.29, "relaxation": {"converged": true, "steps": 13, "energy_change_ev": -1.668, "largest_force_left_ev_per_angstrom": 0.026}, "structure_from_the_learned_potential": {"cubic_cell_side_angstrom": 13.801, "positions_angstrom": {"Ga": [[2.761, 11.083, 11.671], [2.013, 11.898, 8.03], [3.264, 3.762, 13.736], [0.936, 5.946, 7.706], [9.953, 13.022, 8.924], [13.617, 3.439, 13.368], [9.135, 2.163, 10.048], [9.434, 10.656, 0.185], [6.058, 13.191, 4.024], [10.838, 0.204, 12.473], [2.679, 13.228, 4.602], [3.689, 4.592, 10.518]], "Ge": [[1.134, 13.79, 13.085], [6.478, 5.877, 5.85], [8.898, 8.681, 10.54], [4.416, 0.282, 8.966], [6.76, 8.397, 5.583], [3.516, 2.647, 3.746], [6.407, 6.557, 1.502], [6.964, 12.997, 11.991], [10.854, 6.567, 1.978], [2.778, 0.142, 1.287], [12.912, 13.445, 6.765], [4.459, 5.251, 7.3], [10.681, 5.65, 6.192], [3.08, 6.814, 3.927], [8.628, 5.236, 12.748], [0.339, 6.917, 4.219], [5.701, 9.884, 9.707], [9.423, 12.878, 3.952], [12.032, 7.868, 12.537], [10.222, 2.432, 6.775], [9.669, 8.501, 3.237], [1.297, 7.164, 0.79], [11.387, 5.441, 9.989]], "Te": [[8.167, 0.884, 7.882], [13.592, 7.96, 6.569], [4.553, 9.243, 11.987], [11.324, 0.816, 4.774], [2.298, 4.384, 5.998], [8.94, 4.689, 9.412], [12.609, 1.096, 0.448], [1.821, 2.968, 11.618], [3.564, 8.164, 1.596], [0.886, 7.396, 12.068], [8.078, 11.344, 10.106], [0.909, 11.586, 5.637], [13.346, 8.517, 2.228], [1.204, 1.149, 3.244], [1.139, 11.216, 13.728], [5.319, 5.118, 3.576], [4.258, 13.373, 11.65], [11.184, 11.419, 12.247], [7.853, 0.696, 2.65], [10.7, 10.944, 2.546], [7.05, 8.858, 2.897], [1.109, 10.298, 9.785], [9.824, 8.262, 5.834], [11.324, 11.437, 7.473], [3.042, 6.775, 9.134], [8.424, 1.469, 12.53], [4.078, 11.939, 2.74], [8.646, 4.865, 1.674], [6.949, 7.654, 9.009], [13.211, 4.115, 8.72], [4.735, 1.963, 1.163], [7.038, 11.611, 0.392], [1.766, 0.566, 8.762], [5.002, 5.344, 12.644], [11.596, 1.066, 10.051], [5.283, 3.31, 8.907], [3.99, 8.552, 5.708], [11.541, 5.014, 12.643], [8.547, 4.175, 5.319], [4.631, 0.977, 5.63], [4.618, 11.454, 7.738], [12.134, 5.058, 3.905], [8.765, 8.098, 13.181], [1.28, 4.587, 1.56], [7.651, 11.692, 5.52], [11.466, 8.106, 9.768]]}}, "structure_relaxed_by_dft": {"cubic_cell_side_angstrom": 13.801, "positions_angstrom": {"Ga": [[2.657, 10.874, 11.887], [2.049, 11.877, 8.142], [3.445, 3.752, 13.682], [1.006, 5.941, 7.664], [9.758, 12.965, 8.817], [13.752, 3.548, 13.22], [8.908, 2.07, 10.109], [9.37, 10.658, 0.272], [5.973, 13.33, 3.914], [10.836, 0.24, 12.419], [2.492, 13.307, 4.658], [3.803, 4.8, 10.578]], "Ge": [[1.195, 13.669, 12.948], [6.367, 5.974, 5.837], [9.264, 9.092, 10.39], [4.587, 0.237, 8.843], [6.877, 8.533, 5.844], [3.325, 2.834, 3.621], [6.564, 6.573, 1.509], [6.724, 13.022, 12.296], [11.016, 6.564, 1.812], [2.657, 0.251, 1.29], [12.77, 13.361, 6.958], [4.463, 5.104, 7.299], [10.689, 5.597, 6.189], [3.274, 7.052, 3.659], [8.603, 5.374, 12.756], [0.477, 6.573, 4.234], [5.624, 10.094, 9.8], [9.345, 12.865, 4.009], [12.077, 7.549, 12.509], [9.875, 2.633, 7.033], [9.825, 8.342, 3.31], [1.421, 7.237, 0.702], [11.46, 5.11, 9.807]], "Te": [[7.949, 0.869, 7.939], [13.74, 7.917, 6.44], [4.544, 9.118, 12.137], [11.184, 0.659, 4.94], [2.301, 4.161, 6.157], [8.944, 4.551, 9.27], [12.691, 1.208, 0.279], [1.97, 3.046, 11.566], [3.706, 8.323, 1.21], [0.93, 7.383, 12.006], [7.878, 11.649, 10.373], [0.83, 11.623, 5.771], [13.64, 8.454, 2.414], [1.026, 1.171, 3.259], [1.089, 11.221, 0.153], [5.287, 5.151, 3.555], [4.167, 13.417, 11.607], [11.112, 11.461, 12.356], [7.937, 0.807, 2.718], [10.694, 10.827, 2.622], [7.231, 8.735, 2.993], [0.988, 10.421, 9.922], [9.943, 8.124, 5.914], [11.106, 11.288, 7.493], [3.212, 6.814, 8.982], [8.344, 1.418, 12.65], [3.877, 12.056, 2.697], [8.753, 4.865, 1.592], [7.138, 8.038, 9.005], [13.454, 3.933, 8.67], [4.735, 1.944, 1.239], [6.949, 11.507, 0.55], [1.97, 0.619, 8.622], [5.214, 5.354, 12.683], [11.391, 1.021, 9.953], [5.319, 3.312, 9.027], [3.98, 8.592, 5.591], [11.494, 4.79, 12.491], [8.412, 4.178, 5.329], [4.486, 1.08, 5.499], [4.608, 11.344, 7.62], [11.939, 5.022, 3.827], [8.586, 8.176, 12.954], [1.375, 4.625, 1.454], [7.503, 11.86, 5.536], [11.707, 7.676, 9.718]]}}, "run_times": ["a learned potential's quench at 0.5 K/ps in LAMMPS, 4 melts to a run, 4 runs (400 atoms): 4,576 to 5,811 s each on 4 vCPUs (AMD EPYC, Intel Xeon).", "a learned potential's quench of 6 small cells in LAMMPS (83 atoms): 187 s on 4 vCPUs (AMD EPYC).", "r²SCAN-D3 relaxation, 6 runs (78 to 83 atoms): 119 to 436 s each on 16 vCPUs (AMD EPYC).", "r²SCAN-D3 single point, 6 runs (78 to 83 atoms): 12 to 15 s each on 16 vCPUs (AMD EPYC, Intel Xeon).", "HSE06 single point, 6 runs (78 to 83 atoms): 28 to 66 s each on 16 vCPUs (AMD EPYC, Intel Xeon)."]}